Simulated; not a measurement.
{"formula": "Y6AtO12", "space_group": "R-3", "property": "Bader charges", "method": {"name": "r²SCAN, with Bader's analysis of the density", "program": "our DFT code", "known_error": "In our tests on over 100 crystals, our DFT code's and VASP's mean charges of an element differed by 0.01 e in the median, and by about 0.3 e at most, in perchlorates, where our DFT code's match a calculation with all the electrons."}, "notes": ["Sites are numbered by element in the order of the structure's list, and are given only where an element's atoms differ by 0.05 e or more.", "A Bader charge is not an oxidation state: in a salt it's usually smaller, and in an alloy it also counts how the atoms share the space.", "Our own script averages the atoms' charges, and gives any maximum of the density on a bond between two like atoms of a non-metal or metalloid to those atoms.", "Electrons between the atoms, as in an electride, count as an atom's unless the density has a maximum there.", "The values leave out spin–orbit coupling.", "The remaining notes are on the crystal's structure and ground state.", "Nearly all the compounds of At from which the hull is built are copies of like elements' compounds, so a missing competing phase is likelier than usual.", "Spin–orbit coupling, left out unless a result names it, is strong in At. In our r²SCAN tests it raised four astatides' formation energies by 0.2 eV per At atom, lowered KAtF₄'s by as much, and narrowed the astatides' gaps by up to 0.9 eV.", "Without a U, r²SCAN can turn an insulating oxide or halide with moments into a metal.", "r²SCAN can give a metal moments that are too large, or that the real one lacks, and can choose the wrong order."], "caution": "The crystal's structure or ground state is in some doubt; see the notes after the results.", "values": {"mean_charges_e": {"Y": 2.24, "At": 2.97, "O": -1.37}, "charges_of_unlike_sites_e": {"O1": -1.45, "O2": -1.28}, "mean_basin_volumes_Å3": {"Y": 12.6, "At": 13.3, "O": 14.9}}, "structure": {"cell": {"a": 9.924, "c": 9.406}, "sites": [["Y", "18f", 0.038, 0.2508, 0.6419], ["At", "3a", 0, 0, 0], ["O", "18f", 0.0302, 0.2214, 0.3988], ["O", "18f", 0.0395, 0.1971, 0.8858]], "relaxed_in": "r²SCAN", "starting_structure": "a guess, made by putting other elements into another crystal's structure, with its cell estimated from like compounds, by learned potentials and a fit to DFT's volumes"}, "ground_state": {"method": "r²SCAN", "program": "our DFT code", "energy_above_hull_meV_per_atom": 0, "magnetic_order": "ferromagnetic", "kind_of_order_is_decided_in_this_method": false}, "notes_on_the_results": {"notes": ["The remaining notes are on the crystal's structure and ground state.", "The magnetic order is undecided, since a rougher run with opposed spins, which are slight within the atomic spheres, ended near or below parallel spins and wasn't followed up."]}, "run_times": {"this_property": ["Our DFT code, r²SCAN single point with Bader charges (19 atoms, 325 k-points, spin-polarised): 59 s on 16 vCPUs (Intel Xeon)."]}}